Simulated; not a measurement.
{"formula": "AgOs2O2Br6", "space_group": "Cm", "property": "Bader charges", "method": {"name": "r²SCAN+rVV10, with Bader's analysis of the density", "program": "our DFT code", "known_error": "In our tests on over 100 crystals, our DFT code's and VASP's mean charges of an element differed by 0.01 e in the median, and by about 0.3 e at most, in perchlorates, where our DFT code's match a calculation with all the electrons."}, "notes": ["Sites are numbered by element in the order of the structure's list, and are given only where an element's atoms differ by 0.05 e or more.", "A Bader charge is not an oxidation state: in a salt it's usually smaller, and in an alloy it also counts how the atoms share the space.", "Our own script averages the atoms' charges, and gives any maximum of the density on a bond between two like atoms of a non-metal or metalloid to those atoms.", "Electrons between the atoms, as in an electride, count as an atom's unless the density has a maximum there.", "The values leave out spin–orbit coupling."], "values": {"mean_charges_e": {"Ag": 0.53, "Os": 1.58, "O": -0.9, "Br": -0.31}, "charges_of_unlike_sites_e": {"Br1": -0.27, "Br2": -0.33, "Br3": -0.35, "Br4": -0.26, "Br5": -0.35, "Br6": -0.32}, "mean_basin_volumes_Å3": {"Ag": 20.4, "Os": 13.9, "O": 11.9, "Br": 29.7}}, "structure": {"cell": {"a": 12.853, "b": 3.669, "c": 11.193, "beta": 108.37}, "sites": [["Ag", "2a", 0, 0, 0], ["Os", "2a", 0.1769, 0, 0.3558], ["Os", "2a", 0.351, 0, 0.6959], ["O", "2a", 0.6783, 0, 0.358], ["O", "2a", 0.8498, 0, 0.6943], ["Br", "2a", 0.1473, 0, 0.5708], ["Br", "2a", 0.2128, 0, 0.1501], ["Br", "2a", 0.3193, 0, 0.9056], ["Br", "2a", 0.3811, 0, 0.4822], ["Br", "2a", 0.5514, 0, 0.8142], ["Br", "2a", 0.9771, 0, 0.2427]], "relaxed_in": "r²SCAN+rVV10", "starting_structure": "a guess, made by putting other elements into another crystal's structure, and relaxing or resizing it with learned potentials"}, "ground_state": {"method": "r²SCAN+rVV10", "program": "our DFT code", "energy_above_hull_meV_per_atom": 0, "magnetic_order": "none"}, "run_times": {"this_property": ["Our DFT code, r²SCAN+rVV10 single point with Bader charges (11 atoms, 432 k-points, spin-polarised): 2.3 min on 16 vCPUs (Intel Xeon)."]}}